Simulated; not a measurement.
{"step": "cyclo[CH2CH2CH2CH2CH2CH2]* → cyclo[CH2CH2CH2CH2CH2CH]* + H*", "face": "Mo(110)", "method": "r²SCAN+rVV10 single points in two plane-wave PAW programs, our DFT code and VASP 6.6.1 (at 600 eV, mostly on its GW or hard potentials, with real-space projectors and from a rough start in RPBE), on a saddle and the minima on its two sides, as rev-vdW-DF2 made them from a learned potential's path. They share the slab of 64 atoms, the k-mesh and the smearing. Both values are without spin, so that they can be compared. rev-vdW-DF2 found no moment at the saddle, though r²SCAN may have a lower, magnetic state. The minima needn't be the lowest states of the reactants and products, and a star marks what is adsorbed. This tests the programs, and says nothing of the functional's own error.", "bonded": {"before": "no bond to the slab", "top": "C to 1 Mo; H to 2 Mo", "after": "H to 1 Mo (×2); C to 2 Mo; H to 3 Mo"}, "top_above_the_minimum_before_it_eV": {"our DFT code": 0.695, "VASP": 0.691, "difference": "0.004 eV, 0.6% of their mean size"}, "top_above_the_minimum_after_it_eV": {"our DFT code": 1.069, "VASP": 1.072, "difference": "0.003 eV, 0.3% of their mean size"}, "run_times": ["r²SCAN+rVV10 single point on a slab in our DFT code, with a search for lower electronic states, 3 runs (82 atoms): 139 to 426 s each on 16 vCPUs (AMD EPYC)."]}